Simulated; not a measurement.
{"formula": "Ra2AlCmO5", "space_group": "P2_1/m", "property": "magnetic ground state among collinear orders", "method": {"name": "r²SCAN", "program": "dft", "known_error": "On compounds of Ce, Yb and the actinides in our tests, it told rightly whether a magnet has a net moment or is an antiferromagnet in 29 of 41, and gave moments to 30 of 43 that have no magnetic order."}, "notes": ["The moments are spins alone, and a site's is that within a sphere whose radius is about 0.4 of its atom's shortest bond.", "The values with spin–orbit coupling rest on a further run, with no atom moved and the spins started along c. All the others leave it out.", "Nearly all the compounds of Cm and Ra from which the hull is built are copies of like elements' compounds, so a missing competing phase is likelier than usual.", "The gap in r²SCAN is typically 20 to 30% too narrow, by our tests.", "With spin–orbit coupling a gap in r²SCAN is usually too narrow, so it needn't be nearer the real one than the gap without."], "caution": "Some of these results are doubtful; see the notes after them.", "values": {"magnetic_order": "antiferromagnetic", "kind_of_order_is_decided_in_this_method": true, "net_moment_μB_per_formula_unit": 0.0, "site_moments_μB": {"Cm": [6.28, -6.28]}, "with_spin_orbit": {"sizes_of_spin_moments_μB": {"Cm": 6.1}}, "without_it_on_the_same_k_points": {"sizes_of_spin_moments_μB": {"Cm": 6.28}}, "list_of_orders": [{"order": "spins opposed in all of the Cm–Cm pairs at 4.54 Å, all at 5.76 Å, none at 6.07 Å and all at 7.45 Å", "energy_meV_per_magnetic_atom": -6.5}, {"order": "the ground state's order (spins opposed in all of the Cm–Cm pairs at 4.54 Å, all at 5.76 Å, all at 6.07 Å and none at 7.45 Å)", "energy_meV_per_magnetic_atom": -6.5}, {"order": "spins opposed in all of the Cm–Cm pairs at 4.54 Å, none at 5.76 Å, none at 6.07 Å and all at 7.45 Å", "energy_meV_per_magnetic_atom": -6.5}, {"order": "spins opposed in all of the Cm–Cm pairs at 4.54 Å, none at 5.76 Å, all at 6.07 Å and none at 7.45 Å", "energy_meV_per_magnetic_atom": -6.4}, {"order": "parallel spins", "energy_meV_per_magnetic_atom": 0}]}, "structure": {"cell": {"a": 7.445, "b": 6.223, "c": 7.625, "beta": 117.72}, "sites": [["Ra", "2e", 0.1652, 0.25, 0.3655], ["Ra", "2e", 0.6257, 0.25, 0.8836], ["Al", "2e", 0.6669, 0.25, 0.3375], ["Cm", "2e", 0.1065, 0.25, 0.8527], ["O", "2a", 0, 0, 0], ["O", "2e", 0.4027, 0.25, 0.1733], ["O", "2e", 0.7457, 0.25, 0.5946], ["O", "4f", 0.2349, 0.5185, 0.7254]], "relaxed_in": "r²SCAN", "starting_structure": "a guess, made by putting other elements into another crystal's structure, with its cell estimated from like compounds, by learned potentials and a fit to DFT's volumes"}, "ground_state": {"method": "r²SCAN", "program": "dft", "energy_above_hull_meV_per_atom": 0}, "notes_on_the_results": {"notes": ["By their coarse meshes of k-points, the list's energies can be several meV off.", "The crystal's relaxation began in space group P2_1 with 18 atoms in the primitive cell, and ended within 0.03 Å of the higher symmetry of space group P2_1/m.", "Spins are opposed in all of the Cm–Cm pairs at 4.53 Å and in all at 5.76 Å. The spins form alternating (1 0 −1) layers, 3.3 Å apart. The pairs that O bridges at over 140° are Cm–O–Cm at 4.53 Å (180°), all opposed.", "This is the lowest state found from ten collinear starts. The list's distances and energies, per Cm, are from rougher runs with fewer k-points, on the structure relaxed from parallel spins. With the two compared states relaxed and with the full k-points, this state lies 6.5 meV per Cm below parallel spins. The list leaves out further states, from −3.3 up."]}}